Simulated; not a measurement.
{"title": "Native point defects in NiSi2", "crystal": {"formula": "NiSi2", "structure": "fluorite", "space group": "Fm-3m (225)", "note": "Which defect holds an excess of Si is unsure. ", "r²SCAN conventional cell's edges in Å, and its angles": [5.386, 5.386, 5.386, 90.0, 90.0, 90.0]}, "method": "Plane-wave PAW DFT in our DFT code, in a periodic cell of 96 sites, at the perfect crystal's lattice at 0 K, with no spin–orbit coupling or zero-point energy. The learned potential PET-MAD proposed the starting structures, and gives none of the values. Structures and vibrations are r²SCAN's, without spin, with 0.25 eV of Gaussian smearing and k-points about 0.21 Å⁻¹ apart. Energies are single points on an interpolated mesh that is three times as fine, extrapolated from 0.15 eV of smearing to none, each with a search for lower electronic and magnetic states at 0.41 Å⁻¹. PBEsol and RPBE take those structures, scaled to their own volumes of the crystal. The smooth cutoff's middle is 480 eV in r²SCAN and 360 eV in the others. Each energy is corrected to zero pressure, by r²SCAN's stress and bulk modulus. The vibrations of 1 higher form were run separately, in 4 minutes on an H100, and aren't among its listed runs.", "lab_check": "This method missed its lab check. The main method differed from the measured values of 12 energies of vacancies' formation and migration by 12% on average; 5 elements' activation energies of self-diffusion by 3% on average; 5 elements' diffusion coefficients at high temperatures by a factor of 6.9 on average (all too low); 7 tracers' activation energies in compounds by 27% on average (5 too high); and 4 tracers' diffusion coefficients in compounds by a factor of 110 on average (all too low). Those are in Al, Co, Cu, Mo, MoSi2, Ni2Si, Ni3Al, NiAl, TiAl and W, and we found no firm value for Ru, Rh or Ir. Only the compounds' tracers were outside our limits. Compounds were taken as exactly stoichiometric, though a slight excess of one element can move their energies by more than these misses.", "our_tests": "In r²SCAN, in five or six crystals of high symmetry, cells of over twice the size moved 24 single defects' formation energies by 2% on average (0.13 eV at most), and 10 vacancies' barriers by 2% (0.08 eV). One of those cells' 9 searches for an interstitial missed its lowest form, by 0.2 eV. Denser k-points moved such energies by under 1% on average, and prefactors by up to threefold. A second search, on another potential, repeated 20 of 20 defects' barriers, and VASP's single points differed on 13 by under 1% on average (0.04 eV at most). A search can still miss a lower form or route. ", "about": "Defects are dilute and in equilibrium, which a real film may be far from at 400 °C or less. All methods take their entropies from r²SCAN's classical harmonic vibrations, with any under 1.0 THz raised to that, and with an even thermal expansion to first order. Electrons' and spins' entropies are left out. A compound's formation energies are effective ones: the slope of the Arrhenius plot of a defect's number at 300 °C, at a fixed composition, which is about zero for the defect that holds an excess. An excess of either element is held in solution, though a real crystal may shed it as another phase. Lengths are in Å, volumes in Å³, charges in e and moments in μB. Bader charges are rough, and are left out where the program found their basins unstable.", "search": "Each unlike site's vacancy or antisite was shaken, and an extra atom was tried in the holes and as dumbbells. DFT relaxed the lowest few of each. A compound's vacancy may fall lower by taking in an atom of the other element, which isn't sought here.", "supercell": [[-10.7722, 0.0, 0.0], [0.0, 0.0, -10.7722], [0.0, -10.7722, 0.0]], "perfect crystal, in r²SCAN": {"Si": {"mean Bader charge": 0.49, "mean Bader volume": 12.9}, "Ni": {"mean Bader charge": -0.98, "mean Bader volume": 13.2}}, "sets of far-apart defects that keep the composition, eV": {"the vacancies of one formula unit": {"r²SCAN": 1.82, "PBEsol": 2.36, "RPBE": 2.08}, "one antisite of each kind": {"r²SCAN": 2.07, "PBEsol": 2.01, "RPBE": 1.86}, "Ni's vacancy and interstitial": {"r²SCAN": 3.5, "PBEsol": 3.06, "RPBE": 2.95}, "Si's vacancy and interstitial": {"r²SCAN": 4.75, "PBEsol": 4.4, "RPBE": 4.0}}, "defects": [{"defect": "Ni vacancy", "stoichiometric": {"effective formation energy, eV": {"r²SCAN": 0.61, "PBEsol": 0.86, "RPBE": 0.76}, "log10 of its share of the sites at 400 °C": {"r²SCAN": -4.8, "PBEsol": -5.6, "RPBE": -5.2}}, "0.2 at.% more Ni": {"effective formation energy, eV": {"r²SCAN": 1.51, "PBEsol": 1.45, "RPBE": 1.39}, "log10 of its share of the sites at 400 °C": {"r²SCAN": -7.9, "PBEsol": -7.7, "RPBE": -7.2}}, "0.2 at.% more Si": {"effective formation energy, eV": {"r²SCAN": 0.02, "PBEsol": 0.02, "RPBE": 0.07}, "log10 of its share of the sites at 400 °C": {"r²SCAN": -2.6, "PBEsol": -2.6, "RPBE": -2.6}}, "r²SCAN relaxation volume": -5.8, "in r²SCAN": {"parts": [{"part": "Ni vacancy", "neighbours": {"Si": "8 at 2.21"}, "neighbours in the perfect cell": {"Si": "8 at 2.33"}, "neighbours' mean Bader charges": {"Si": 0.31}}]}, "structure": {"elements, in order": "Si64Ni31", "positions": [[-9.4939, -6.8035, -6.8017], [-6.7344, -4.0413, -4.041], [-4.0361, -6.7338, -6.7336], [-1.3453, -4.0479, -4.0479], [-1.3458, -4.0427, -6.7344], [-9.4262, -1.3389, -4.0475], [-9.4273, -1.3439, -6.7338], [-6.7388, -9.4251, -4.046], [-1.3445, -6.7338, -4.0424], [-9.4264, -4.0468, -1.3386], [-9.4266, -4.0479, -4.0482], [-6.7343, -1.3451, -1.3446], [-9.4268, -6.7339, -1.3429], [-6.7401, -4.0478, -9.4245], [-6.7405, -4.0477, -6.7334], [-4.0377, -1.3447, -4.0411], [-4.032, -1.3393, -6.7332], [-1.3446, -9.4244, -4.0422], [-1.278, -9.3578, -6.8023], [-9.4268, -6.7338, -4.0429], [-6.7395, -6.7331, -4.0458], [-4.0378, -4.0413, -1.3449], [-4.0381, -4.0412, -4.0412], [-1.3457, -1.3395, -1.34], [-1.3459, -1.3389, -4.0466], [-9.4263, -9.4245, -1.3435], [-9.4269, -9.4248, -4.0427], [-6.7402, -6.7334, -1.3391], [-4.0306, -6.7333, -1.3379], [-1.3459, -4.0425, -9.4245], [-1.346, -4.0471, -1.3393], [-9.427, -1.3435, -9.4243], [-9.4256, -1.3401, -1.3393], [-6.7354, -9.4244, -9.4236], [-1.2768, -6.8009, -9.3546], [-9.4271, -4.0421, -6.7343], [-9.4275, -4.0427, -9.4243], [-6.7412, -1.338, -6.7334], [-6.7358, -9.4243, -6.7335], [-4.0314, -6.7336, -4.0476], [-6.734, -1.3448, -4.0414], [-4.0311, -9.4247, -1.3377], [-4.0317, -9.4246, -4.0475], [-1.3452, -6.7339, -1.3438], [-6.7343, -4.0413, -1.3448], [-4.0325, -1.3393, -9.4253], [-4.0379, -1.3444, -1.3448], [-1.2758, -9.358, -9.3561], [-1.3446, -9.4245, -1.3433], [-9.4948, -6.8016, -9.3572], [-6.7354, -6.7339, -9.4242], [-4.0331, -4.046, -6.7327], [-4.0333, -4.0458, -9.4254], [-1.3459, -1.3435, -6.7343], [-1.3453, -1.3432, -9.425], [-9.4959, -9.3546, -6.8007], [-9.4959, -9.356, -9.3575], [-6.736, -6.734, -6.7334], [-6.74, -9.425, -1.339], [-4.0366, -6.7338, -9.4243], [-6.7411, -1.3379, -9.4242], [-4.0363, -9.4243, -6.7338], [-4.0369, -9.424, -9.4243], [-1.278, -6.8017, -6.8037], [-5.386, -8.0789, -8.0785], [-2.6815, -5.3981, -8.0793], [-0.0005, -2.6927, -8.0793], [-2.6769, -8.0794, -5.4008], [-0.0001, -5.4016, -5.4025], [0.0007, -8.079, -2.6928], [-8.0943, -5.401, -8.0792], [-5.3874, -2.6921, -8.0787], [-2.68, 0.0138, -8.08], [-8.0916, -8.0797, -5.3981], [-5.3862, -5.3882, -5.3878], [-2.6907, -2.6931, -5.3874], [-0.0007, 0.0137, -5.4007], [-5.3845, -8.0788, -2.6919], [-2.6913, -5.3879, -2.6934], [0.0004, -2.6937, -2.6939], [-2.6768, -8.0792, 0.0161], [-0.0008, -5.4, 0.014], [-8.0957, 0.0159, -8.0785], [-8.0806, -2.693, -5.3878], [-5.3858, 0.0017, -5.3882], [-8.0817, -5.3876, -2.6929], [-5.386, -2.6929, -2.6929], [-2.6914, 0.0025, -2.693], [-8.0927, -8.0796, 0.0147], [-5.3862, -5.3882, 0.0014], [-2.6911, -2.6927, 0.0014], [0.001, 0.0127, 0.0125], [-8.0808, 0.0016, -2.693], [-8.0804, -2.6935, 0.0029], [-5.3864, 0.0019, 0.002]]}}, {"defect": "Si vacancy", "stoichiometric": {"effective formation energy, eV": {"r²SCAN": 0.61, "PBEsol": 0.75, "RPBE": 0.66}, "log10 of its share of the sites at 400 °C": {"r²SCAN": -4.5, "PBEsol": -6.2, "RPBE": -5.3}}, "0.2 at.% more Ni": {"effective formation energy, eV": {"r²SCAN": 0.16, "PBEsol": 0.45, "RPBE": 0.35}, "log10 of its share of the sites at 400 °C": {"r²SCAN": -3.0, "PBEsol": -5.1, "RPBE": -4.3}}, "0.2 at.% more Si": {"effective formation energy, eV": {"r²SCAN": 0.9, "PBEsol": 1.17, "RPBE": 1.01}, "log10 of its share of the sites at 400 °C": {"r²SCAN": -5.6, "PBEsol": -7.7, "RPBE": -6.6}}, "r²SCAN relaxation volume": -9.1, "in r²SCAN": {"parts": [{"part": "Si vacancy", "neighbours": {"Ni": "4 at 2.43", "Si": "6 at 2.61"}, "neighbours in the perfect cell": {"Ni": "4 at 2.33", "Si": "6 at 2.69"}, "neighbours' mean Bader charges": {"Ni": -0.93, "Si": 0.45}}]}, "structure": {"elements, in order": "Si63Ni32", "positions": [[-6.7406, -4.0476, -4.0476], [-4.0396, -6.7327, -6.7326], [-1.3644, -4.0215, -4.0215], [-1.3373, -4.0487, -6.7304], [-9.4256, -1.3468, -4.0403], [-9.4256, -1.3465, -6.7327], [-6.7146, -9.4436, -4.0215], [-1.3371, -6.7301, -4.0491], [-9.4257, -4.0403, -1.3462], [-9.4282, -4.0488, -4.0491], [-6.7317, -1.3466, -1.3465], [-9.4258, -6.7326, -1.3465], [-6.7145, -4.0214, -9.4436], [-6.7419, -4.0491, -6.7351], [-4.0397, -1.3464, -4.0388], [-4.0395, -1.3464, -6.7325], [-1.3384, -9.4177, -4.0476], [-1.3371, -9.4165, -6.7349], [-9.4258, -6.7324, -4.1273], [-6.7421, -6.7349, -4.0488], [-4.0395, -4.0388, -1.3466], [-4.0369, -4.0419, -4.0418], [-1.3474, -1.3464, -1.3466], [-1.3442, -1.3491, -4.0416], [-9.4256, -9.4249, -1.3468], [-9.4232, -9.4164, -4.0489], [-6.7336, -6.7325, -1.3466], [-4.0395, -6.7325, -1.3465], [-1.3386, -4.0476, -9.4176], [-1.3442, -4.042, -1.349], [-9.4258, -1.3462, -9.425], [-9.4256, -1.3465, -1.3465], [-6.7407, -9.4176, -9.4177], [-1.3372, -6.7351, -9.4161], [-9.4255, -4.1272, -6.7328], [-9.4231, -4.0491, -9.4163], [-6.7335, -1.3464, -6.7327], [-6.7421, -9.4162, -6.7302], [-4.0395, -6.7327, -4.0403], [-6.7348, -1.344, -4.042], [-4.0396, -9.4263, -1.3465], [-4.0423, -9.4232, -4.0419], [-1.3457, -6.7327, -1.3465], [-6.7351, -4.0417, -1.344], [-4.0395, -1.3465, -9.4265], [-4.0396, -1.3465, -1.3466], [-1.3645, -9.4436, -9.4438], [-1.3443, -9.4231, -1.3441], [-9.4257, -6.7328, -9.3381], [-6.7419, -6.7304, -9.4165], [-4.0396, -4.0403, -6.7325], [-4.0423, -4.0417, -9.4235], [-1.3456, -1.3467, -6.7326], [-1.3441, -1.344, -9.4236], [-9.4257, -9.3381, -6.7324], [-9.4283, -9.4162, -9.4164], [-6.8201, -6.7328, -6.7326], [-6.7349, -9.4234, -1.3492], [-4.0397, -6.7325, -9.425], [-6.7349, -1.349, -9.4232], [-4.0394, -9.425, -6.7327], [-4.0368, -9.4235, -9.4234], [-1.2592, -6.7325, -6.7327], [-0.0551, -8.1342, -8.134], [-5.3788, -8.0809, -8.0808], [-2.7005, -5.3844, -8.0808], [-0.0014, -2.6859, -8.0809], [-2.7001, -8.0808, -5.3845], [-0.0552, -5.3309, -5.3314], [-0.0015, -8.0806, -2.6861], [-8.0239, -5.3313, -8.1343], [-5.3773, -2.6842, -8.0797], [-2.7014, -0.0088, -8.08], [-8.0242, -8.1341, -5.3309], [-5.3789, -5.3846, -5.3845], [-2.7017, -2.6843, -5.3852], [-0.0015, -0.0074, -5.3844], [-5.3775, -8.0797, -2.6842], [-2.7015, -5.3855, -2.6845], [-0.0006, -2.6844, -2.6841], [-2.7017, -8.0797, -0.0086], [-0.0017, -5.3847, -0.0069], [-8.0777, -0.0069, -8.0808], [-8.0774, -2.686, -5.3847], [-5.3775, -0.0085, -5.3855], [-8.0778, -5.3843, -2.6859], [-5.3863, -2.6934, -2.6934], [-2.6928, 0.0005, -2.6934], [-8.0776, -8.0808, -0.0073], [-5.3776, -5.3852, -0.0089], [-2.6927, -2.6934, 0.0003], [-0.0008, -0.0084, -0.009], [-8.0783, -0.0089, -2.6845], [-8.0784, -2.6842, -0.0084], [-5.3864, 0.0004, 0.0003]]}}, {"defect": "Ni on Si's site", "stoichiometric": {"effective formation energy, eV": {"r²SCAN": 1.33, "PBEsol": 0.89, "RPBE": 0.94}, "log10 of its share of the sites at 400 °C": {"r²SCAN": -7.4, "PBEsol": -5.8, "RPBE": -5.6}}, "0.2 at.% more Ni": {"effective formation energy, eV": {"r²SCAN": -0.02, "PBEsol": 0.0, "RPBE": 0.0}, "log10 of its share of the sites at 400 °C": {"r²SCAN": -2.8, "PBEsol": -2.7, "RPBE": -2.7}}, "0.2 at.% more Si": {"effective formation energy, eV": {"r²SCAN": 2.21, "PBEsol": 2.14, "RPBE": 1.99}, "log10 of its share of the sites at 400 °C": {"r²SCAN": -10.8, "PBEsol": -10.3, "RPBE": -9.6}}, "r²SCAN relaxation volume": -8.0, "in r²SCAN": {"parts": [{"part": "Ni on Si's site", "neighbours": {"Ni": "4 at 2.49", "Si": "6 at 2.55"}, "Bader charge": -0.08, "Bader volume": 12.4}]}, "structure": {"elements, in order": "Si63Ni33", "positions": [[-6.74, -4.047, -4.0471], [-4.0396, -6.7326, -6.7327], [-1.3814, -4.0046, -4.0046], [-1.3547, -4.0313, -6.7247], [-9.4256, -1.3467, -4.0436], [-9.4255, -1.3464, -6.7327], [-6.6974, -9.4608, -4.0045], [-1.3547, -6.7247, -4.0314], [-9.4257, -4.0437, -1.3463], [-9.434, -4.0314, -4.0316], [-6.7284, -1.3466, -1.3466], [-9.4256, -6.7326, -1.3466], [-6.6973, -4.0043, -9.4609], [-6.7244, -4.0314, -6.7408], [-4.0395, -1.3465, -4.0355], [-4.0394, -1.3465, -6.7326], [-1.3389, -9.4181, -4.0472], [-1.3547, -9.4339, -6.7405], [-9.4255, -6.7325, -4.1869], [-6.7245, -6.7408, -4.0313], [-4.0394, -4.0354, -1.3467], [-4.0451, -4.0419, -4.0418], [-1.3507, -1.3465, -1.3466], [-1.3443, -1.3411, -4.0417], [-9.4255, -9.4216, -1.3467], [-9.4176, -9.434, -4.0314], [-6.7369, -6.7325, -1.3466], [-4.0394, -6.7326, -1.3466], [-1.339, -4.047, -9.4182], [-1.3443, -4.0419, -1.3409], [-9.4257, -1.3464, -9.4217], [-9.4256, -1.3465, -1.3466], [-6.74, -9.4181, -9.4183], [-1.3548, -6.7407, -9.4337], [-9.4255, -4.1869, -6.7327], [-9.4175, -4.0313, -9.434], [-6.7368, -1.3464, -6.7327], [-6.7244, -9.4338, -6.7245], [-4.0396, -6.7327, -4.0436], [-6.7347, -1.3522, -4.0419], [-4.0395, -9.4298, -1.3464], [-4.0342, -9.4234, -4.0418], [-1.3424, -6.7327, -1.3465], [-6.7349, -4.0417, -1.3523], [-4.0395, -1.3465, -9.4298], [-4.0395, -1.3465, -1.3466], [-1.3815, -9.4607, -9.4607], [-1.3443, -9.4233, -1.3522], [-9.4256, -6.7326, -9.2783], [-6.7243, -6.7245, -9.434], [-4.0397, -4.0436, -6.7325], [-4.0342, -4.0417, -9.4236], [-1.3424, -1.3466, -6.7327], [-1.3442, -1.3521, -9.4235], [-9.4256, -9.2784, -6.7326], [-9.434, -9.4336, -9.4339], [-6.8801, -6.7327, -6.7327], [-6.7349, -9.4235, -1.3409], [-4.0397, -6.7325, -9.4217], [-6.7348, -1.3408, -9.4234], [-4.0396, -9.4217, -6.7327], [-4.0451, -9.4235, -9.4234], [-1.1997, -6.7325, -6.7327], [-0.0928, -8.1717, -8.1715], [-5.3945, -8.0747, -8.0748], [-2.6849, -5.3902, -8.075], [0.0046, -2.7014, -8.0748], [-2.6848, -8.0748, -5.3904], [-0.0928, -5.2937, -5.2937], [0.0045, -8.0747, -2.7015], [-7.9863, -5.2932, -8.1721], [-5.3701, -2.677, -8.083], [-2.7087, -0.0159, -8.0832], [-7.9865, -8.172, -5.2933], [-5.3946, -5.3907, -5.3905], [-2.7089, -2.6773, -5.382], [0.0044, 0.0082, -5.3905], [-5.3702, -8.0831, -2.6769], [-2.7088, -5.3822, -2.6773], [-0.0039, -2.6773, -2.677], [-2.7089, -8.0831, -0.0157], [0.0043, -5.3907, 0.0085], [-8.0836, 0.0087, -8.075], [-8.0835, -2.7016, -5.3905], [-5.3702, -0.016, -5.3823], [-8.0836, -5.3903, -2.7016], [-5.3859, -2.693, -2.6931], [-2.693, 0.0002, -2.6932], [-8.0836, -8.0747, 0.0084], [-5.3702, -5.382, -0.0163], [-2.6929, -2.693, 0.0], [-0.004, -0.0158, -0.0162], [-8.075, -0.016, -2.6773], [-8.0751, -2.677, -0.0159], [-5.3861, 0.0, 0.0], [-9.4248, -6.7324, -6.7328]]}}, {"defect": "Si on Ni's site", "stoichiometric": {"effective formation energy, eV": {"PBEsol": 1.12, "RPBE": 0.92}, "log10 of its share of the sites at 400 °C": {"r²SCAN": -7.1, "PBEsol": -8.2, "RPBE": -7.3}}, "0.2 at.% more Ni": {"effective formation energy, eV": {"r²SCAN": 2.09, "PBEsol": 2.01, "RPBE": 1.86}, "log10 of its share of the sites at 400 °C": {"r²SCAN": -11.8, "PBEsol": -11.3, "RPBE": -10.2}}, "0.2 at.% more Si": {"effective formation energy, eV": {"r²SCAN": -0.13, "PBEsol": -0.14, "RPBE": -0.13}, "log10 of its share of the sites at 400 °C": {"r²SCAN": -3.7, "PBEsol": -3.7, "RPBE": -3.4}}, "r²SCAN relaxation volume": 9.7, "in r²SCAN": {"parts": [{"part": "Si on Ni's site", "neighbours": {"Si": "8 at 2.44"}, "Bader charge": 0.2, "Bader volume": 12.6}]}, "structure": {"elements, in order": "Si65Ni31", "positions": [[-9.3631, -6.6703, -6.6702], [-6.731, -4.0379, -4.0379], [-4.0519, -6.7282, -6.7282], [-1.3521, -4.0277, -4.0278], [-1.3509, -4.0272, -6.7281], [-9.42, -1.3583, -4.0278], [-9.4213, -1.3589, -6.7283], [-6.7206, -9.4313, -4.0278], [-1.3509, -6.7282, -4.0274], [-9.4199, -4.0278, -1.3583], [-9.4199, -4.0278, -4.0277], [-6.731, -1.3482, -1.3482], [-9.4213, -6.7283, -1.3589], [-6.7207, -4.0277, -9.4313], [-6.7208, -4.0277, -6.7269], [-4.0412, -1.3481, -4.0378], [-4.0513, -1.3583, -6.7269], [-1.3509, -9.4301, -4.0274], [-1.409, -9.4881, -6.6702], [-9.4212, -6.7282, -4.0272], [-6.7208, -6.727, -4.0277], [-4.0412, -4.0379, -1.3483], [-4.0413, -4.0379, -4.0379], [-1.3521, -1.3584, -1.3584], [-1.3521, -1.3583, -4.0277], [-9.4212, -9.43, -1.3589], [-9.4213, -9.4301, -4.0273], [-6.7206, -6.7269, -1.3582], [-4.0513, -6.7268, -1.3584], [-1.351, -4.0273, -9.4301], [-1.3522, -4.0277, -1.3583], [-9.4214, -1.3588, -9.43], [-9.4199, -1.3583, -1.3584], [-6.7203, -9.43, -9.4301], [-1.4089, -6.6701, -9.4881], [-9.4212, -4.0272, -6.7283], [-9.4213, -4.0273, -9.4301], [-6.7207, -1.3583, -6.7269], [-6.7203, -9.43, -6.7282], [-4.0513, -6.7269, -4.0277], [-6.7309, -1.3482, -4.038], [-4.0513, -9.4313, -1.3583], [-4.0513, -9.4314, -4.0277], [-1.3509, -6.7283, -1.3588], [-6.7309, -4.0379, -1.3481], [-4.0515, -1.3583, -9.4314], [-4.0412, -1.3482, -1.3482], [-1.4089, -9.4882, -9.4882], [-1.3509, -9.4299, -1.3588], [-9.3632, -6.6702, -9.4881], [-6.7203, -6.7282, -9.4302], [-4.0514, -4.0277, -6.7268], [-4.0513, -4.0277, -9.4312], [-1.351, -1.3588, -6.7283], [-1.3508, -1.3588, -9.4301], [-9.3631, -9.4881, -6.6702], [-9.3631, -9.4882, -9.4882], [-6.7203, -6.7282, -6.7282], [-6.7208, -9.4313, -1.3584], [-4.0519, -6.7282, -9.4299], [-6.7207, -1.3584, -9.4313], [-4.0519, -9.43, -6.7283], [-4.0519, -9.43, -9.4301], [-1.4088, -6.6702, -6.6702], [0.0001, -8.0793, -8.0792], [-5.3862, -8.0791, -8.0792], [-2.7273, -5.3518, -8.0789], [-0.0001, -2.6931, -8.0792], [-2.7274, -8.0791, -5.3518], [0.0002, -5.3517, -5.3518], [-0.0001, -8.0792, -2.6932], [-8.0447, -5.3517, -8.0792], [-5.386, -2.6931, -8.0791], [-2.7274, -0.0343, -8.0792], [-8.0448, -8.0792, -5.3516], [-5.3861, -5.3785, -5.3784], [-2.7007, -2.693, -5.3783], [0.0, -0.0344, -5.3519], [-5.386, -8.0791, -2.693], [-2.7006, -5.3784, -2.6931], [0.0001, -2.6931, -2.693], [-2.7275, -8.079, -0.0342], [0.0, -5.3518, -0.0344], [-8.0447, -0.0344, -8.0792], [-8.0715, -2.6931, -5.3784], [-5.3859, -0.0076, -5.3785], [-8.0714, -5.3785, -2.6929], [-5.3861, -2.693, -2.693], [-2.7006, -0.0076, -2.693], [-8.0448, -8.0791, -0.0344], [-5.3859, -5.3783, -0.0076], [-2.7007, -2.693, -0.0076], [0.0001, -0.0343, -0.0345], [-8.0714, -0.0076, -2.6932], [-8.0715, -2.693, -0.0076], [-5.3861, -0.0076, -0.0077]]}}, {"defect": "Ni interstitial", "stoichiometric": {"effective formation energy, eV": {"r²SCAN": 2.89, "PBEsol": 2.2, "RPBE": 2.19}, "log10 of its share of the sites at 400 °C": {"r²SCAN": -16.9, "PBEsol": -12.8, "RPBE": -12.3}}, "0.2 at.% more Ni": {"effective formation energy, eV": {"r²SCAN": 1.99, "PBEsol": 1.6, "RPBE": 1.56}, "log10 of its share of the sites at 400 °C": {"r²SCAN": -13.8, "PBEsol": -10.7, "RPBE": -10.4}}, "0.2 at.% more Si": {"effective formation energy, eV": {"r²SCAN": 3.48, "PBEsol": 3.03, "RPBE": 2.89}, "log10 of its share of the sites at 400 °C": {"r²SCAN": -19.1, "PBEsol": -15.8, "RPBE": -14.9}}, "r²SCAN relaxation volume": 6.1, "in r²SCAN": {"parts": [{"part": "Ni interstitial", "neighbours": {"Si": "8 at 2.41", "Ni": "6 at 2.71"}, "Bader charge": -0.13, "Bader volume": 9.9}]}, "structure": {"elements, in order": "Si64Ni33", "positions": [[-9.4707, -6.6878, -6.6876], [-6.729, -4.0338, -4.0338], [-4.0366, -6.7288, -6.7286], [-1.3552, -4.031, -4.0308], [-1.3523, -4.0337, -6.7288], [-9.4293, -1.3524, -4.0338], [-9.4294, -1.3493, -6.7287], [-6.7289, -9.4295, -4.0367], [-1.3523, -6.7292, -4.0338], [-9.4293, -4.0337, -1.3522], [-9.4294, -4.0337, -4.0338], [-6.729, -1.3524, -1.3523], [-9.4297, -6.7287, -1.3497], [-6.7288, -4.0365, -9.4294], [-6.7289, -4.0368, -6.7286], [-4.031, -1.3552, -4.0308], [-4.0339, -1.3524, -6.7289], [-1.3524, -9.4293, -4.0338], [-1.3494, -9.4295, -6.7287], [-9.4295, -6.7289, -4.0366], [-6.7289, -6.7288, -4.0366], [-4.0308, -4.031, -1.3551], [-4.0309, -4.0311, -4.0308], [-1.3554, -1.3552, -1.3552], [-1.3553, -1.355, -4.0308], [-9.4295, -9.4297, -1.3496], [-9.4293, -9.4295, -4.0367], [-6.7288, -6.7287, -1.3497], [-4.0339, -6.7292, -1.3523], [-1.3523, -4.0338, -9.429], [-1.3553, -4.0309, -1.3551], [-9.4295, -1.3494, -9.4294], [-9.4293, -1.3523, -1.3523], [-6.6873, -9.4707, -9.4709], [-1.3498, -6.7286, -9.4294], [-9.4295, -4.0367, -6.7286], [-9.4296, -4.0365, -9.4294], [-6.729, -1.3492, -6.7288], [-6.6878, -9.4703, -6.6877], [-4.0338, -6.7292, -4.0338], [-6.729, -1.3525, -4.0338], [-4.0339, -9.4291, -1.3522], [-4.0339, -9.4292, -4.0338], [-1.3522, -6.7292, -1.3523], [-6.7291, -4.0338, -1.3522], [-4.0339, -1.3524, -9.4291], [-4.0309, -1.3553, -1.3551], [-1.3496, -9.4296, -9.4294], [-1.3523, -9.4292, -1.3522], [-9.4712, -6.6873, -9.4711], [-6.6872, -6.6874, -9.4709], [-4.034, -4.0337, -6.7288], [-4.034, -4.0337, -9.4291], [-1.3522, -1.3523, -6.7289], [-1.3523, -1.3524, -9.429], [-9.4706, -9.4703, -6.6876], [-9.4711, -9.4708, -9.471], [-6.6877, -6.6878, -6.6877], [-6.7288, -9.4297, -1.3496], [-4.0365, -6.7288, -9.4294], [-6.7289, -1.3493, -9.4293], [-4.0366, -9.4296, -6.7286], [-4.0365, -9.4297, -9.4294], [-1.3496, -6.7288, -6.7287], [-5.3642, -8.0792, -8.0791], [-2.6932, -5.381, -8.0789], [-0.0047, -2.6931, -8.0789], [-2.693, -8.0792, -5.3812], [-0.023, -5.3633, -5.363], [-0.0047, -8.0793, -2.6931], [-8.0792, -5.3643, -8.0791], [-5.3815, -2.693, -8.079], [-2.693, -0.005, -8.0789], [-8.0791, -8.0791, -5.3649], [-5.3631, -5.3633, -5.363], [-2.693, -2.693, -5.3809], [-0.023, -0.0229, -5.363], [-5.3814, -8.0792, -2.6932], [-2.693, -5.3813, -2.6929], [-0.0051, -2.693, -2.693], [-2.693, -8.0791, -0.0047], [-0.0231, -5.363, -0.023], [-8.0793, -0.0212, -8.0792], [-8.0791, -2.693, -5.3813], [-5.3633, -0.023, -5.363], [-8.0792, -5.3811, -2.6931], [-5.381, -2.6933, -2.6929], [-2.6933, -0.0048, -2.6929], [-8.0791, -8.0791, -0.0225], [-5.363, -5.3632, -0.0229], [-2.693, -2.6931, -0.0048], [-0.0232, -0.0232, -0.0229], [-8.0792, -0.0051, -2.6932], [-8.0792, -2.6929, -0.0047], [-5.3631, -0.0231, -0.0228], [2.6926, -8.0782, -8.0831], [-0.022, -8.0791, -8.0792]]}}, {"defect": "Si on Ni's site and Ni interstitial, which the Si interstitial can turn into", "stoichiometric": {"effective formation energy, eV": {"r²SCAN": 3.69, "PBEsol": 3.5, "RPBE": 3.02}, "log10 of its share of the sites at 400 °C": {"r²SCAN": -22.5, "PBEsol": -20.5, "RPBE": -17.1}}, "0.2 at.% more Ni": {"effective formation energy, eV": {"r²SCAN": 4.14, "PBEsol": 3.79, "RPBE": 3.33}, "log10 of its share of the sites at 400 °C": {"r²SCAN": -24.0, "PBEsol": -21.5, "RPBE": -18.0}}, "0.2 at.% more Si": {"effective formation energy, eV": {"r²SCAN": 3.4, "PBEsol": 3.08, "RPBE": 2.67}, "log10 of its share of the sites at 400 °C": {"r²SCAN": -21.4, "PBEsol": -18.9, "RPBE": -15.8}}, "r²SCAN relaxation volume": 25.9, "in r²SCAN": {"parts": [{"part": "Si on Ni's site", "neighbours": {"Ni": "1 at 2.09", "Si": "4 at 2.35"}, "Bader charge": 0.84, "Bader volume": 11.2}, {"part": "Ni interstitial", "neighbours": {"Si": "1 at 2.09, 4 at 2.19"}, "Bader charge": -1.07, "Bader volume": 13.3}], "the parts' distances from each other, from an antisite's lattice site": [1.65]}, "structure": {"elements, in order": "Si65Ni32", "positions": [[-9.3528, -6.5386, -6.5386], [-6.7277, -4.0377, -4.0379], [-4.0345, -6.7192, -6.7193], [-1.3685, -4.0114, -4.0111], [-1.363, -4.0048, -6.7227], [-9.4171, -1.3721, -4.0141], [-9.4155, -1.3676, -6.7272], [-6.7079, -9.4333, -4.0232], [-1.3631, -6.7229, -4.0047], [-9.4169, -4.0144, -1.3716], [-9.4171, -4.0141, -4.0141], [-6.7276, -1.3483, -1.3482], [-9.4153, -6.7273, -1.3679], [-6.7078, -4.0231, -9.4332], [-6.7078, -4.0231, -6.7251], [-4.0464, -1.3527, -4.0333], [-4.0615, -1.3744, -6.72], [-1.3631, -9.4355, -4.0047], [-1.4739, -9.5698, -6.5884], [-9.4154, -6.7272, -4.0184], [-6.7079, -6.7251, -4.0232], [-4.0463, -4.0333, -1.3527], [-4.0464, -4.0335, -4.0332], [-1.3682, -1.3745, -1.3742], [-1.3686, -1.3748, -4.0111], [-9.4152, -9.431, -1.3679], [-9.4154, -9.4312, -4.0184], [-6.7073, -6.7249, -1.3637], [-4.0614, -6.7202, -1.3744], [-1.3627, -4.0051, -9.4354], [-1.3681, -4.0118, -1.3742], [-9.4152, -1.3676, -9.4309], [-9.4169, -1.3718, -1.3716], [-6.6785, -9.4287, -9.4291], [-1.4737, -6.5887, -9.5695], [-9.4155, -4.0185, -6.7272], [-9.4152, -4.0186, -9.4309], [-6.7078, -1.363, -6.7251], [-6.6784, -9.4286, -6.7297], [-4.0613, -6.72, -4.0118], [-6.7276, -1.3484, -4.0379], [-4.0614, -9.4382, -1.3744], [-4.0613, -9.4384, -4.0119], [-1.3626, -6.7228, -1.3811], [-6.7276, -4.0378, -1.3482], [-4.0614, -1.3744, -9.4382], [-4.0464, -1.3529, -1.3527], [-1.4737, -9.5697, -9.5696], [-1.3626, -9.4356, -1.3811], [-9.3509, -6.5398, -9.6194], [-6.6785, -6.7296, -9.429], [-4.0615, -4.0118, -6.72], [-4.0614, -4.0117, -9.4382], [-1.363, -1.3814, -6.7227], [-1.3627, -1.3811, -9.4354], [-9.3528, -9.6199, -6.5384], [-9.3509, -9.6187, -9.6196], [-6.6784, -6.7297, -6.7297], [-6.7073, -9.4334, -1.3637], [-4.0343, -6.7192, -9.4392], [-6.7078, -1.363, -9.4331], [-4.0345, -9.4391, -6.7193], [-4.0343, -9.4391, -9.4392], [-1.4738, -6.5885, -6.5885], [-0.4425, -8.0792, -8.0788], [-5.3273, -8.0792, -8.0795], [-2.7491, -5.3029, -8.0791], [0.0076, -2.6931, -8.0792], [-2.7492, -8.0792, -5.303], [-0.0235, -5.3169, -5.3167], [0.0075, -8.0792, -2.6932], [-8.0246, -5.3466, -8.0789], [-5.388, -2.6931, -8.0792], [-2.7491, -0.0832, -8.0791], [-8.0247, -8.0791, -5.3466], [-5.3732, -5.3712, -5.3712], [-2.7103, -2.6931, -5.3676], [-0.0236, -0.0693, -5.3166], [-5.3876, -8.0792, -2.6936], [-2.7102, -5.3677, -2.6927], [-0.0001, -2.6931, -2.6926], [-2.7489, -8.0792, -0.0832], [-0.0226, -5.3176, -0.0685], [-8.0247, -0.0394, -8.0789], [-8.0697, -2.6931, -5.3795], [-5.3731, -0.0149, -5.3712], [-8.0696, -5.3792, -2.6932], [-5.3912, -2.6931, -2.6931], [-2.7102, -0.0184, -2.6927], [-8.024, -8.0792, -0.0411], [-5.373, -5.3712, -0.0149], [-2.71, -2.6931, -0.0183], [-0.0226, -0.0686, -0.0686], [-8.0696, -0.007, -2.6932], [-8.0695, -2.6931, -0.0067], [-5.373, -0.015, -0.0149], [1.6483, -8.0794, -8.0779]]}}, {"defect": "Si interstitial", "stoichiometric": {"effective formation energy, eV": {"r²SCAN": 4.15, "PBEsol": 3.65, "RPBE": 3.34}, "log10 of its share of the sites at 400 °C": {"r²SCAN": -26.8, "PBEsol": -22.5, "RPBE": -20.4}}, "0.2 at.% more Ni": {"effective formation energy, eV": {"r²SCAN": 4.6, "PBEsol": 3.94, "RPBE": 3.66}, "log10 of its share of the sites at 400 °C": {"r²SCAN": -28.3, "PBEsol": -23.5, "RPBE": -21.4}}, "0.2 at.% more Si": {"effective formation energy, eV": {"r²SCAN": 3.85, "PBEsol": 3.23, "RPBE": 2.99}, "log10 of its share of the sites at 400 °C": {"r²SCAN": -25.7, "PBEsol": -21.0, "RPBE": -19.1}}, "r²SCAN relaxation volume": 18.5, "in r²SCAN": {"parts": [{"part": "Si interstitial", "neighbours": {"Si": "1 at 2.25, 3 at 2.42, 3 at 2.58, 1 at 2.70", "Ni": "3 at 2.45"}, "Bader charge": 0.25, "Bader volume": 10.8}]}}], "run_times": ["r²SCAN relaxation of the crystal, and its stresses in each functional, in our DFT code (3 atoms): 18 s on 16 vCPUs (AMD EPYC).", "r²SCAN relaxation in our DFT code (96 atoms): 11 s on 16 vCPUs (AMD EPYC).", "r²SCAN single point, with a search for lower electronic states, in our DFT code, 8 runs (95 to 97 atoms): 15 to 24 s each on one H200.", "PBEsol single point, with a search for lower electronic states, in our DFT code, 8 runs (95 to 97 atoms): 11 to 19 s each on one H200.", "RPBE single point, with a search for lower electronic states, in our DFT code, 6 runs (95 to 97 atoms): 13 to 22 s each on one H200.", "r²SCAN vibrations in our DFT code, 8 runs (95 to 97 atoms): 13 to 131 s each on one H200.", "search for forms on a learned potential, 6 runs (95 to 97 atoms): 31 to 90 s each on 16 vCPUs (AMD EPYC, Intel Xeon).", "r²SCAN single points on proposed structures in our DFT code, 6 runs (95 to 97 atoms): 9 to 19 s each on one H200.", "r²SCAN relaxation in our DFT code, 7 runs (95 to 97 atoms): 8 to 12 s each on one H200.", "RPBE single point, with a search for lower electronic states, in our DFT code, 2 runs (96 to 97 atoms): 13 s each on one H100."]}